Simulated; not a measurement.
{"formula": "Ba7Rh(BO3)6", "space_group": "R-3", "property": "phonon spectrum", "method": {"name": "harmonic phonons by finite displacements in r²SCAN", "program": "The DFT code for the forces and phonopy 4.13 for the interpolation, with our own scripts for the force constants and sums", "known_error": "In our tests of r²SCAN on magnetic insulators, mostly with a U, the highest optical frequency at Γ, without any longitudinal shift, was typically 1% from the measured one and at worst 35% (17 crystals), and the entropy, which lacks the spins' part, up to 22% too low (4)."}, "notes": ["The force constants are from frozen waves at 8 distinct wavevectors, on a superlattice that is at least 16 Å across.", "Its magnetic state has less symmetry than its space group, as has any distortion that comes with it, which can split modes, and where it makes two kinds of one named point, the softer is listed.", "The LO–TO splitting is from Born charges and ε∞ found by perturbation theory with PBEsol+U, on the crystal as relaxed in PBEsol+U, with a U of 3.5 eV on Rh, so the longitudinal modes and the highest frequency are less sure than the rest.", "The optical frequencies at Γ are without the shift of the longitudinal modes.", "The sums over the modes are given whether or not the crystal survives to each temperature, and leave out anharmonicity, thermal expansion and the spins' part.", "An instability between the calculated wavevectors could be missed, as could a weak one to a uniform strain.", "The Debye temperature is that of a Debye spectrum with the same mean frequency, and can lie far from the usual one, which rests on the sound waves.", "The dispersion's lines are in the reciprocal axes of the conventional cell, and run from Γ up to the wave that doubles the primitive cell. A point with * is interpolated, which is least sure for the lowest branches, and can make a real mode imaginary. At ζ = 0 the longitudinal modes have their shift for that direction. The moments make some equivalent directions unlike. Each line is only one of those, and its indices don't say which. Only the lowest and the highest modes are listed, and … stands for the rest.", "Wavevectors q are in the reciprocal axes of the conventional cell. After ≡ comes the shortest equivalent one.", "The remaining notes are on the crystal's structure and ground state.", "r²SCAN can choose the wrong magnetic order, or give one to a crystal that really has none."], "caution": "The crystal's structure or ground state is in some doubt; see the notes after the results.", "values": {"has_imaginary_modes": false, "highest_frequency_cm-1": 1346, "optical_frequencies_at_gamma_cm-1": [61, 63, 65, 66, 70, 72, 79, 80, 83, 89, 96, 98, 99, 113, 115, 121, 126, 130, 136, 143, 147, 153, 156, 159, 165, 168, 175, 180, 193, 193, 196, 198, 201, 205, 228, 235, 241, 248, 253, 254, 255, 259, 260, 267, 268, 273, 275, 291, 296, 297, 299, 307, 314, 323, 334, 362, 379, 526, 535, 555, 565, 579, 585, 600, 606, 606, 610, 618, 626, 732, 735, 739, 740, 744, 751, 896, 899, 901, 906, 910, 914, 1100, 1103, 1123, 1137, 1148, 1202, 1288, 1297, 1308, 1316, 1319, 1322], "highest_longitudinal_frequency_at_gamma_cm-1": 1341, "frequencies_at_zone_boundary_cm-1": {"q = (1/2, 0, 1/2)": [45, 46, 50, 53, 60, 64, 65, 68, 74, 79, 83, 84, 90, 94, 98, 108, 111, 114, 116, 118, 132, 136, 139, 144, 152, 161, 162, 163, 172, 177, 177, 190, 190, 199, 202, 202, 208, 225, 234, 243, 249, 256, 256, 259, 261, 264, 264, 272, 273, 276, 294, 295, 297, 303, 311, 320, 334, 348, 365, 381, 526, 538, 555, 566, 579, 588, 601, 607, 607, 613, 614, 626, 732, 735, 740, 740, 746, 751, 898, 899, 902, 906, 912, 914, 1102, 1117, 1120, 1153, 1153, 1224, 1291, 1293, 1307, 1321, 1326, 1340], "q = (0, 1/2, 1) ≡ (1/2, 1/2, 0)": [46, 49, 52, 54, 54, 64, 70, 71, 76, 77, 79, 86, 87, 95, 98, 100, 105, 108, 115, 125, 126, 140, 142, 146, 146, 152, 162, 168, 170, 174, 183, 190, 190, 194, 201, 209, 218, 228, 241, 241, 252, 254, 256, 256, 261, 269, 270, 273, 277, 284, 291, 293, 295, 302, 310, 316, 327, 339, 375, 381, 529, 535, 553, 569, 580, 586, 599, 604, 609, 617, 618, 620, 727, 735, 739, 747, 748, 750, 897, 898, 904, 906, 912, 914, 1109, 1110, 1117, 1141, 1143, 1225, 1281, 1297, 1306, 1315, 1340, 1341], "q = (0, 0, 3/2) ≡ (0, 1, 1/2)": [48, 50, 51, 53, 62, 63, 71, 71, 74, 75, 77, 78, 90, 92, 100, 101, 103, 107, 107, 123, 134, 136, 146, 150, 151, 155, 162, 164, 165, 169, 184, 188, 190, 196, 197, 210, 212, 228, 235, 239, 254, 256, 257, 260, 261, 268, 272, 278, 281, 283, 290, 291, 296, 302, 302, 308, 331, 353, 367, 379, 526, 541, 554, 569, 584, 588, 598, 601, 607, 616, 619, 621, 727, 733, 740, 745, 748, 752, 897, 899, 905, 905, 912, 915, 1109, 1111, 1118, 1141, 1148, 1221, 1287, 1289, 1307, 1318, 1336, 1346]}, "dispersion_cm-1": {"(ζ, 0, 0)": {"ζ = 0": [0, 0, 0, 61, 63, 66, 66, 70, 72, 79, 81, 83, 89, 96, 98, 99, 113, "…", 1297, 1316, 1319, 1321, 1340], "ζ = 3/4*": [46, 48, 53, 58, 62, 66, 67, 69, 73, 76, 77, 83, 89, 91, 96, "…", 1294, 1308, 1319, 1333, 1343], "ζ = 3/2": [48, 49, 52, 54, 56, 64, 71, 73, 76, 77, 82, 84, 87, 95, 96, "…", 1295, 1306, 1322, 1330, 1343]}, "(ζ, ζ, 0)": {"ζ = 0": [0, 0, 0, 62, 63, 65, 66, 70, 72, 80, 81, 83, 89, 96, 98, 99, 114, "…", 1297, 1316, 1317, 1319, 1337], "ζ = 1/3*": [36, 38, 53, 57, 62, 66, 70, 71, 73, 77, 83, 83, 84, 90, 95, "…", 1298, 1307, 1321, 1331, 1339], "ζ = 1/2": [47, 49, 51, 53, 54, 63, 72, 73, 75, 78, 80, 85, 87, 95, 97, "…", 1297, 1305, 1322, 1333, 1339]}, "(0, 0, ζ)": {"ζ = 0": [0, 0, 0, 61, 63, 66, 68, 70, 72, 79, 80, 83, 90, 96, 98, 99, 113, "…", 1297, 1308, 1316, 1319, 1324], "ζ = 3/4*": [47, 50, 56, 58, 59, 61, 62, 65, 67, 80, 85, 86, 91, 92, 105, "…", 1297, 1307, 1320, 1329, 1337], "ζ = 3/2": [48, 50, 51, 53, 61, 63, 71, 71, 74, 75, 77, 78, 90, 92, 100, "…", 1289, 1307, 1318, 1336, 1346]}}, "density_of_states": {"bin_width_cm-1": 100, "percent_of_modes": [16, 20, 20, 7, 0, 7, 6, 6, 2, 4, 0, 5, 3, 4]}, "mean_frequency_cm-1": 445, "mean_frequency_by_element_cm-1": {"Ba": 100, "Rh": 248, "B": 869, "O": 449}, "debye_temperature_of_the_mean_frequency_K": 854, "widest_gap_cm-1": 185, "branch_groups": [{"branches": 60, "range_cm-1": [0, 393], "kinetic_energy_percent": {"O": 55, "Ba": 35}}, {"branches": 2, "range_cm-1": [525, 541], "kinetic_energy_percent": {"O": 92}}, {"branches": 1, "range_cm-1": [553, 559], "kinetic_energy_percent": {"O": 93}}, {"branches": 1, "range_cm-1": [565, 570], "kinetic_energy_percent": {"O": 93}}, {"branches": 2, "range_cm-1": [579, 588], "kinetic_energy_percent": {"O": 92}}, {"branches": 6, "range_cm-1": [598, 627], "kinetic_energy_percent": {"O": 87, "B": 11}}, {"branches": 6, "range_cm-1": [727, 752], "kinetic_energy_percent": {"B": 78, "O": 22}}, {"branches": 6, "range_cm-1": [896, 915], "kinetic_energy_percent": {"O": 97}}, {"branches": 6, "range_cm-1": [1100, 1226], "kinetic_energy_percent": {"B": 70, "O": 30}}, {"branches": 6, "range_cm-1": [1281, 1346], "kinetic_energy_percent": {"B": 74, "O": 26}}], "zero_point_energy_meV_per_atom": 82.8, "vibrational_free_energy_meV_per_atom": {"50 K": 82, "100 K": 80, "200 K": 68, "298 K": 49, "600 K": -41, "1000 K": -214}, "vibrational_entropy_J_per_K_mol_atoms": {"50 K": 2.4, "100 K": 7.0, "200 K": 15.2, "298 K": 21.6, "600 K": 35.3, "1000 K": 47.0}, "isochoric_heat_capacity_J_per_K_mol_atoms": {"50 K": 4.4, "100 K": 9.2, "200 K": 14.4, "298 K": 17.4, "600 K": 21.8, "1000 K": 23.6}, "isochoric_specific_heat_at_298_K_J_per_g_K": 0.392, "mean_on_site_force_constant_N_per_m": {"Ba": 105, "Rh": 500, "B": 581, "O": 282}, "rms_displacement_along_one_axis_at_298_K_Å": {"Ba": 0.1, "Rh": 0.071, "B": 0.089, "O": 0.106}, "rms_displacement_along_one_axis_at_0_K_Å": {"Ba": 0.039, "Rh": 0.032, "B": 0.055, "O": 0.062}, "rms_displacement_by_axis_at_298_K_Å": {"Ba": {"c": 0.098, "perpendicular to c": 0.101}, "Rh": {"c": 0.063, "perpendicular to c": 0.074}, "B": {"c": 0.085, "perpendicular to c": 0.091}, "O": {"c": 0.1, "perpendicular to c": 0.108}}}, "structure": {"cell": {"a": 13.04, "c": 9.56}, "sites": [["Ba", "3a", 0, 0, 0], ["Ba", "18f", 0.0374, 0.4688, 0.2999], ["Rh", "3b", 0, 0, 0.5], ["B", "18f", 0.0575, 0.1885, 0.2538], ["O", "18f", 0.0086, 0.2535, 0.2058], ["O", "18f", 0.0313, 0.1474, 0.3937], ["O", "18f", 0.035, 0.8653, 0.1772]], "relaxed_in": "r²SCAN", "starting_structure": "a guess, made by putting other elements into another crystal's structure, and relaxing or resizing it with learned potentials"}, "ground_state": {"method": "r²SCAN", "program": "dft", "energy_above_hull_meV_per_atom": 0, "magnetic_order": "ferromagnetic", "kind_of_order_is_decided_in_this_method": false}, "notes_on_the_results": {"notes": ["The zone's boundary is listed only where a wave doubles the cell. The softest mode there has 75% of its kinetic energy on Ba and 14% on O. Ba moves furthest.", "The forces are those of its calculated ferromagnetic order at 0 K.", "The remaining notes are on the crystal's structure and ground state.", "The magnetic order is undecided, since the lowest states are too close to rank with confidence. The spins lie 8.1 Å or more apart and hardly couple, so they would be paramagnetic at all but the lowest temperatures.", "A distortion to a lower symmetry strains the crystal by up to 0.7% and shifts atoms by up to 0.05 Å, which is averaged out in the structure that is given.", "Without a U, the gap in r²SCAN of a compound with moments on an open d shell can be several times too narrow.", "The ground state leaves out spin–orbit coupling, which is strong on Rh, and can change or remove the moments, and with them the order and any gap."]}, "run_times": {"this_property": ["r²SCAN single point, 448 runs (spin-polarised): from 1.8 min (32 atoms, 6×6×6 k-mesh) to 7.1 min (64 atoms, 108 k-points) on 16 vCPUs, summing to 32 h.", "PBEsol+U single point, 3 runs (32 atoms, spin-polarised): from 10 s (3×3×3 k-mesh) to 74 s (128 k-points) on 16 vCPUs (AMD EPYC), summing to 1.7 min.", "PBEsol+U search for the lowest filling of the orbitals (32 atoms, 8 k-points, spin-polarised, light settings): 2.4 min on 4 vCPUs (AMD EPYC).", "PBEsol+U relaxation, 2 runs (32 atoms, spin-polarised): 44 s (96 k-points, 2 steps) and 56 s (48 k-points, 10 steps) on 16 vCPUs (AMD EPYC).", "PBEsol+U single point with band energies, 2 runs (32 atoms, 96 k-points, spin-polarised): 58 s (bands at 91 k-points) and 88 s (bands at 199 k-points) on 16 vCPUs (AMD EPYC).", "PBEsol+U DFPT permittivity and Born charges with their ground state (32 atoms, 96 k-points, further k-points of its own for the field's response, spin-polarised): 8.9 min on 16 vCPUs (AMD EPYC).", "phonopy, phonon spectrum and thermal properties from given force constants (32 atoms): 20 s on 4 vCPUs (AMD EPYC).", "phonopy, phonon density of states from given force constants (32 atoms): 8 s on 4 vCPUs (AMD EPYC).", "phonopy, phonon dispersion from given force constants (32 atoms): 2 s on 4 vCPUs (AMD EPYC).", "Together these used 508 vCPU-hours."]}}